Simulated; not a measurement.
{"material": "C2/c GdNbO₄(110) on P4₂/mnm SnO₂(100)", "family": "junctions of semiconductors and insulators", "design": {"substrate": "SnO2", "film": "GdNbO4", "fit": 1}, "method": "One abrupt interface between two stoichiometric slabs in vacuum, at 0 K, with the film strained to the substrate. Indices are on the axes of each space group's standard setting. Each crystal was relaxed beforehand in r²SCAN+rVV10 in VASP. The learned potential PET-MAD ranked its faces and endings, and with D3 chose the arrangement, and but for magnetic metals and some other magnets set the film's thinning and inner displacements and each slab's far face, which DFT holds as they are. r²SCAN+rVV10 in our DFT code (PAW, 480 eV, dipole correction) relaxed up to 6 Å on each side of the interface, and the same atoms of each slab alone, for up to three pairs of endings. The values are those of the pair with the highest work of separation less the cost of its two cuts, which is the potential's less what the bare slabs gain in DFT. Band edges are those of the unstrained bulk crystals in HSE06, plus any spin–orbit shift from r²SCAN in VASP, lined up by the atoms' potentials in each slab's middle, and followed to the interface along any field there.", "check_against_measurements": {"summary": "The valence offsets were compared with published measurements on 103 pairs, whatever face was measured, and the conduction offsets on 40, many of them derived from measured gaps. They were 0.91 and 0.93 eV off (root mean square). Half of the valence offsets were within 0.38 eV, but 19 missed by over 1 eV, and the worst by 3.9 eV. Sorted afterwards, those with a face that is said to be made neutral by a partly filled plane, or with a warning of a field, did no better than predicting no change, and those with a gap of over 6 eV were about 1.2 eV off. The work and the dipole are unchecked. About a fifth of the library was added after this comparison: most of its magnets, ordered alloys and semimetals, every crystal of over 24 atoms, and those with Pr, Nd or a noble gas.", "properties": {"valence offset": {"bar": "missed, with a mean error in a change of 0.92 eV, against a bar of 0.35 and 1.76 for predicting no change", "least_change_taken_as_resolved": "0.95 eV"}, "conduction offset": {"bar": "missed, with a mean error in a change of 0.70 eV, against a bar of 0.35 and 1.42 for predicting no change", "least_change_taken_as_resolved": "0.95 eV"}}}, "known_limit": "Where our DFT code holds a lanthanide's 4f shell in the core, it uses pslibrary's PAW files with an added f projector. That projector was set by agreement with VASP, so a repeat in VASP isn't wholly independent.", "warnings": ["The 4f electrons of Gd are held in the core, as for a trivalent atom, by pslibrary's PAW files with an added f projector that was set by agreement with VASP.", "Nothing tests how far the two crystals would react in time, or whether this interface could be grown. Other faces, endings or oxygen contents can give very different values."], "substrate": {"formula": "SnO2", "space_group": "P4_2/mnm", "lattice_lengths_A": [4.752, 4.752, 3.205], "face": "(100)", "cells_in_the_ending": 1, "outer_planes_before_relaxing": "O, Sn at 0.9 Å, O at 1.8 Å, O at 2.4 Å", "on_the_relaxed_bare_face": "each element's outermost atom lies at a depth of 0.0 Å for O and 1.0 Å for Sn", "hse06_gap_eV": 2.85, "r2scan_rvv10_gap_without_spin_orbit_coupling_eV": 1.75, "spin_orbit_coupling_included": true, "bare_ionisation_energy_eV": 9.29, "bare_electron_affinity_eV": 6.43}, "film": {"formula": "GdNbO4", "space_group": "C2/c", "lattice_lengths_A": [7.089, 11.015, 5.095], "face": "(110)", "cells_in_the_ending": 1, "outer_planes_before_relaxing": "GdO, O at 0.5 Å, O at 0.8 Å, NbO at 1.4 Å", "on_the_relaxed_bare_face": "each element's outermost atom lies at a depth of 0.0 Å for O, 0.4 Å for Gd and 1.3 Å for Nb", "note": "The lattice lengths are the unstrained crystal's, and the bare levels the strained film's.", "hse06_gap_eV": 5.19, "r2scan_rvv10_gap_without_spin_orbit_coupling_eV": 4.12, "spin_orbit_coupling_included": true, "bare_ionisation_energy_eV": 6.12, "bare_electron_affinity_eV": 0.94}, "fit": "2 cells of GdNbO₄(110) on 4 of SnO₂(100), with [1-10] along [001], in 60.9 Å² and 192 atoms; the film is strained by +1.1% and −3.3% in the plane and +1.1% along its normal", "values": {"valence_offset_eV": 1.1, "conduction_offset_eV": 3.43, "work_of_separation_J_per_m2": 1.39, "shortest_distance_across_A": 2.05, "interface_dipole_eV": -2.07, "alignment": "staggered (type II), with the lower conduction edge in SnO₂ and the higher valence edge in GdNbO₄"}, "standard_errors": {}, "definitions": {"valence_offset_eV": "The film's valence edge less the substrate's.", "conduction_offset_eV": "The film's conduction edge less the substrate's.", "work_of_separation_J_per_m2": "The energy to part the interface into two relaxed slabs, with the film still strained.", "shortest_distance_across_A": "The shortest distance between an atom of the substrate and one of the film.", "interface_dipole_eV": "How far joining raises the film's levels against the substrate's, from where a common vacuum level puts them."}, "search": ["the learned potential PET-MAD, with D3's dispersion, relaxed 32 placings, and has a work of separation of 1.43 J/m² for this one", "SnO₂ ends, before relaxing and in one cell of its face, in O, Sn at 0.9 Å, O at 1.8 Å, O at 2.4 Å", "GdNbO₄ ends, before relaxing and in one cell of its face, in GdO, O at 0.5 Å, O at 0.8 Å, NbO at 1.4 Å", "the potential has no spin, and was given Y in place of Gd"], "other_endings": [], "bonding": "shortest distance across 2.05 Å (O–Sn, the film's atom first); contacts within 1.17 times their covalent radii and 0.7 Å of both atoms' shortest: O–Sn 3.3 per nm² at 2.05–2.09 Å, Gd–O 4.9 per nm² at 2.23–2.46 Å, Nb–O 1.6 per nm² at 2.34 Å", "structure": {"cell_A": [[-6.41, 0.0, 0.0], [-3.205, -9.504, 0.0], [0.0, 0.0, 51.84]], "symbols": "O Sn O O Sn O O Sn O O Sn O O Sn O O Sn O O Sn O O Sn O O Sn O O Sn O O Sn O O Sn O O Sn O O Sn O O Sn O O Sn O O Sn O O Sn O O Sn O O Sn O O Sn O O Sn O O Sn O O Sn O O Sn O O Sn O O Sn O O Sn O O Sn O O Sn O O Sn O O Sn O Gd O O O Nb O O Nb O O O Gd Gd O O O Nb O O Nb O O O Gd Gd O O O Nb O O Nb O O O Gd Gd O O O Nb O O Nb O O O Gd Gd O O O Nb O O Nb O O O Gd Gd O O O Nb O O Nb O O O Gd Gd O O O Nb O O Nb O O O Gd Gd O O O Nb O O Nb O O O Gd", "substrate_atoms": 96, "positions_from_the_learned_potential_A": [[-6.41, -3.03, 6.78], [-4.81, -2.43, 7.82], [-6.41, -1.33, 8.67], [-4.81, -3.78, 9.33], [-6.41, -4.75, 10.22], [-4.81, -0.93, 11.13], [-6.41, -3.3, 11.68], [-4.81, -2.38, 12.59], [-6.41, -1.45, 13.51], [-4.81, -3.83, 14.04], [-6.41, -4.75, 14.97], [-4.81, -0.92, 15.89], [-6.41, -3.3, 16.42], [-4.81, -2.38, 17.34], [-6.41, -1.45, 18.26], [-4.81, -3.83, 18.79], [-6.41, -4.75, 19.72], [-4.82, -0.93, 20.63], [-6.4, -3.35, 21.24], [-4.83, -2.36, 22.1], [-6.45, -1.38, 23.03], [-4.74, -3.64, 23.75], [-6.31, -4.78, 24.38], [-4.78, -0.9, 25.26], [-3.21, -3.03, 6.78], [-1.6, -2.43, 7.82], [-3.2, -1.33, 8.67], [-1.6, -3.78, 9.33], [-3.21, -4.75, 10.22], [-1.6, -0.93, 11.13], [-3.2, -3.3, 11.68], [-1.6, -2.38, 12.59], [-3.2, -1.45, 13.51], [-1.6, -3.83, 14.04], [-3.2, -4.75, 14.97], [-1.6, -0.92, 15.89], [-3.2, -3.3, 16.42], [-1.6, -2.38, 17.34], [-3.2, -1.45, 18.26], [-1.6, -3.83, 18.79], [-3.2, -4.75, 19.72], [-1.59, -0.94, 20.61], [-3.21, -3.35, 21.23], [-1.59, -2.37, 22.07], [-3.22, -1.38, 22.83], [-1.53, -3.7, 23.65], [-3.07, -4.75, 24.57], [-1.96, -0.92, 25.36], [-6.41, -7.78, 6.78], [-4.81, -7.18, 7.82], [-6.41, -6.08, 8.67], [-4.81, -8.53, 9.33], [-6.41, -9.5, 10.22], [-4.81, -5.68, 11.13], [-6.41, -8.05, 11.68], [-4.81, -7.13, 12.59], [-6.41, -6.2, 13.51], [-4.81, -8.58, 14.04], [-3.2, 0.0, 14.97], [-4.81, -5.68, 15.89], [-6.41, -8.05, 16.42], [-4.81, -7.13, 17.34], [-6.41, -6.2, 18.26], [-4.81, -8.58, 18.79], [-3.2, 0.0, 19.72], [-4.81, -5.69, 20.62], [-6.4, -8.12, 21.27], [-4.77, -7.1, 22.1], [-6.4, -6.14, 22.9], [-4.83, -8.43, 23.69], [-6.52, -9.49, 24.22], [-4.73, -5.76, 25.2], [-3.21, -7.78, 6.78], [-8.01, -7.18, 7.82], [-3.2, -6.08, 8.67], [-8.01, -8.53, 9.33], [-3.21, -9.5, 10.22], [-8.01, -5.68, 11.13], [-3.2, -8.05, 11.68], [-8.01, -7.13, 12.59], [-3.2, -6.2, 13.51], [-8.01, -8.58, 14.04], [0.0, 0.0, 14.97], [-8.01, -5.68, 15.89], [-3.2, -8.05, 16.42], [-8.01, -7.13, 17.34], [-3.2, -6.2, 18.26], [-8.01, -8.58, 18.79], [0.0, 0.0, 19.72], [-8.01, -5.69, 20.61], [-3.21, -8.06, 21.2], [-8.02, -7.1, 22.08], [-3.17, -6.07, 22.96], [-8.13, -8.39, 23.69], [-0.14, -0.06, 24.68], [-7.77, -5.64, 25.44], [-4.93, -8.02, 44.57], [-6.08, -6.06, 45.06], [-2.7, -8.0, 44.46], [-2.46, -5.34, 44.09], [-5.09, -0.1, 43.82], [-6.61, -8.8, 43.42], [-4.64, -7.0, 42.77], [-2.87, -6.37, 42.54], [-7.14, -5.81, 42.19], [-8.55, -7.9, 41.67], [-3.22, -5.01, 41.34], [-6.26, -7.84, 41.31], [-9.4, -9.26, 40.05], [-4.41, -7.35, 40.04], [-7.07, -9.15, 39.63], [-6.87, -6.55, 39.31], [-4.68, -5.97, 38.83], [-2.97, -5.33, 38.56], [-9.05, -8.25, 38.04], [-7.35, -7.6, 37.76], [-5.16, -7.03, 37.29], [-6.56, -9.18, 36.97], [-7.65, -6.25, 36.53], [-4.22, -9.05, 36.52], [-5.8, -5.73, 35.24], [-8.77, -8.53, 35.22], [-3.45, -5.59, 34.79], [-4.86, -7.75, 34.47], [-2.66, -7.17, 33.99], [-7.37, -6.53, 33.72], [-7.04, -9.45, 33.2], [-5.33, -8.8, 32.93], [-3.15, -8.23, 32.45], [-2.94, -5.63, 32.14], [-5.57, -7.41, 31.72], [-6.99, -5.5, 31.7], [-3.72, -6.92, 30.43], [-3.55, -0.28, 30.47], [-7.87, -7.0, 30.33], [-9.3, -9.03, 29.72], [-7.01, -8.34, 29.3], [-5.2, -7.91, 28.96], [-3.3, -5.95, 28.27], [-8.13, -5.11, 27.65], [-7.6, -9.33, 27.81], [-7.22, -6.76, 27.75], [-3.63, -8.6, 26.52], [-5.09, -6.59, 27.19], [-3.33, -3.27, 44.57], [-4.48, -1.31, 45.06], [-1.1, -3.25, 44.46], [-0.86, -0.59, 44.09], [-6.7, -4.85, 43.82], [-5.01, -4.05, 43.42], [-3.04, -2.25, 42.77], [-1.27, -1.62, 42.54], [-5.54, -1.05, 42.19], [-6.95, -3.15, 41.67], [-1.61, -0.26, 41.34], [-4.66, -3.09, 41.31], [-7.8, -4.51, 40.05], [-2.81, -2.59, 40.04], [-5.47, -4.4, 39.63], [-5.27, -1.8, 39.31], [-3.07, -1.22, 38.83], [-1.37, -0.58, 38.56], [-7.45, -3.5, 38.04], [-5.75, -2.85, 37.76], [-3.56, -2.28, 37.29], [-4.96, -4.43, 36.97], [-6.05, -1.49, 36.53], [-2.61, -4.3, 36.52], [-4.2, -0.97, 35.24], [-7.17, -3.78, 35.22], [-1.85, -0.84, 34.79], [-3.25, -3.0, 34.47], [-1.06, -2.42, 33.99], [-5.77, -1.78, 33.72], [-5.44, -4.69, 33.2], [-3.73, -4.04, 32.93], [-1.54, -3.47, 32.45], [-1.34, -0.88, 32.14], [-4.01, -2.72, 31.7], [-5.42, -0.76, 31.69], [-2.21, -2.17, 30.39], [-5.29, -5.07, 30.19], [-6.34, -2.27, 30.22], [-7.79, -4.18, 29.26], [-5.58, -3.57, 29.08], [-3.84, -2.94, 28.92], [-1.82, -1.11, 28.36], [-0.16, -0.3, 28.04], [-6.04, -4.52, 27.41], [-5.83, -1.92, 27.54], [-2.83, -3.86, 26.42], [-3.54, -1.76, 27.02]], "relaxed_positions_A": [[-6.41, -3.03, 6.78], [-4.81, -2.43, 7.82], [-6.41, -1.33, 8.67], [-4.81, -3.78, 9.33], [-6.41, -4.75, 10.22], [-4.81, -0.93, 11.13], [-6.41, -3.3, 11.68], [-4.81, -2.38, 12.59], [-6.41, -1.45, 13.51], [-4.81, -3.83, 14.04], [-6.41, -4.75, 14.97], [-4.81, -0.92, 15.89], [-6.41, -3.3, 16.42], [-4.81, -2.38, 17.34], [-6.41, -1.45, 18.26], [-4.81, -3.83, 18.79], [-6.41, -4.75, 19.72], [-4.82, -0.94, 20.61], [-6.4, -3.34, 21.22], [-4.84, -2.36, 22.11], [-6.46, -1.37, 23.01], [-4.74, -3.64, 23.74], [-6.31, -4.79, 24.39], [-4.79, -0.92, 25.23], [-3.21, -3.03, 6.78], [-1.6, -2.43, 7.82], [-3.2, -1.33, 8.67], [-1.6, -3.78, 9.33], [-3.21, -4.75, 10.22], [-1.6, -0.93, 11.13], [-3.2, -3.3, 11.68], [-1.6, -2.38, 12.59], [-3.2, -1.45, 13.51], [-1.6, -3.83, 14.04], [-3.2, -4.75, 14.97], [-1.6, -0.92, 15.89], [-3.2, -3.3, 16.42], [-1.6, -2.38, 17.34], [-3.2, -1.45, 18.26], [-1.6, -3.83, 18.79], [-3.2, -4.75, 19.72], [-1.59, -0.96, 20.6], [-3.22, -3.35, 21.22], [-1.6, -2.37, 22.08], [-3.22, -1.36, 22.8], [-1.53, -3.71, 23.64], [-3.07, -4.77, 24.55], [-1.95, -0.95, 25.33], [-6.41, -7.78, 6.78], [-4.81, -7.18, 7.82], [-6.41, -6.08, 8.67], [-4.81, -8.53, 9.33], [-6.41, -9.5, 10.22], [-4.81, -5.68, 11.13], [-6.41, -8.05, 11.68], [-4.81, -7.13, 12.59], [-6.41, -6.2, 13.51], [-4.81, -8.58, 14.04], [-3.2, 0.0, 14.97], [-4.81, -5.68, 15.89], [-6.41, -8.05, 16.42], [-4.81, -7.13, 17.34], [-6.41, -6.2, 18.26], [-4.81, -8.58, 18.79], [-3.2, 0.0, 19.72], [-4.81, -5.7, 20.6], [-6.4, -8.11, 21.25], [-4.77, -7.1, 22.1], [-6.39, -6.11, 22.87], [-4.83, -8.43, 23.68], [-6.52, -9.49, 24.22], [-4.72, -5.8, 25.13], [-3.21, -7.78, 6.78], [-8.01, -7.18, 7.82], [-3.2, -6.08, 8.67], [-8.01, -8.53, 9.33], [-3.21, -9.5, 10.22], [-8.01, -5.68, 11.13], [-3.2, -8.05, 11.68], [-8.01, -7.13, 12.59], [-3.2, -6.2, 13.51], [-8.01, -8.58, 14.04], [0.0, 0.0, 14.97], [-8.01, -5.68, 15.89], [-3.2, -8.05, 16.42], [-8.01, -7.13, 17.34], [-3.2, -6.2, 18.26], [-8.01, -8.58, 18.79], [0.0, 0.0, 19.72], [-8.01, -5.7, 20.59], [-3.21, -8.06, 21.19], [-8.02, -7.1, 22.08], [-3.16, -6.07, 22.93], [-8.13, -8.39, 23.67], [-0.15, -0.07, 24.68], [-7.78, -5.69, 25.39], [-4.93, -8.02, 44.63], [-6.08, -6.06, 45.11], [-2.69, -8.0, 44.51], [-2.46, -5.34, 44.15], [-5.09, -0.1, 43.88], [-6.61, -8.8, 43.47], [-4.64, -7.0, 42.82], [-2.87, -6.37, 42.6], [-7.13, -5.81, 42.24], [-8.55, -7.9, 41.72], [-3.21, -5.01, 41.39], [-6.25, -7.84, 41.37], [-9.4, -9.26, 40.1], [-4.41, -7.35, 40.09], [-7.07, -9.15, 39.68], [-6.87, -6.55, 39.36], [-4.67, -5.98, 38.88], [-2.97, -5.33, 38.61], [-9.05, -8.25, 38.09], [-7.34, -7.6, 37.82], [-5.15, -7.03, 37.34], [-6.56, -9.18, 37.03], [-7.65, -6.25, 36.58], [-4.21, -9.05, 36.57], [-5.79, -5.73, 35.29], [-8.77, -8.53, 35.28], [-3.45, -5.59, 34.84], [-4.85, -7.75, 34.53], [-2.66, -7.17, 34.05], [-7.36, -6.53, 33.77], [-7.03, -9.45, 33.25], [-5.33, -8.8, 32.98], [-3.14, -8.23, 32.5], [-2.94, -5.63, 32.19], [-5.58, -7.44, 31.74], [-6.99, -5.5, 31.74], [-3.72, -6.93, 30.46], [-3.55, -0.3, 30.48], [-7.85, -7.01, 30.32], [-9.31, -9.05, 29.73], [-7.01, -8.36, 29.31], [-5.2, -7.96, 28.95], [-3.28, -5.97, 28.27], [-8.12, -5.13, 27.65], [-7.63, -9.33, 27.81], [-7.22, -6.78, 27.74], [-3.63, -8.61, 26.51], [-5.07, -6.61, 27.18], [-3.32, -3.27, 44.63], [-4.48, -1.31, 45.11], [-1.09, -3.25, 44.51], [-0.85, -0.59, 44.15], [-6.69, -4.85, 43.88], [-5.01, -4.05, 43.47], [-3.03, -2.25, 42.82], [-1.27, -1.62, 42.6], [-5.53, -1.06, 42.24], [-6.95, -3.15, 41.72], [-1.61, -0.26, 41.39], [-4.65, -3.09, 41.37], [-7.8, -4.51, 40.1], [-2.8, -2.6, 40.09], [-5.46, -4.4, 39.68], [-5.26, -1.8, 39.36], [-3.07, -1.22, 38.88], [-1.37, -0.58, 38.61], [-7.44, -3.5, 38.09], [-5.74, -2.85, 37.82], [-3.55, -2.28, 37.34], [-4.95, -4.43, 37.03], [-6.05, -1.5, 36.58], [-2.61, -4.3, 36.57], [-4.19, -0.97, 35.29], [-7.17, -3.78, 35.28], [-1.85, -0.84, 34.84], [-3.25, -3.0, 34.53], [-1.06, -2.42, 34.05], [-5.76, -1.78, 33.77], [-5.43, -4.69, 33.25], [-3.73, -4.05, 32.98], [-1.54, -3.47, 32.5], [-1.34, -0.88, 32.19], [-4.03, -2.74, 31.73], [-5.42, -0.77, 31.74], [-2.21, -2.19, 30.42], [-5.3, -5.09, 30.14], [-6.32, -2.28, 30.22], [-7.78, -4.2, 29.25], [-5.6, -3.58, 29.06], [-3.85, -2.98, 28.91], [-1.82, -1.12, 28.35], [-0.16, -0.3, 28.06], [-6.06, -4.51, 27.35], [-5.84, -1.93, 27.54], [-2.83, -3.91, 26.4], [-3.54, -1.78, 27.02]], "largest_force_eV_per_A": 0.026}, "run_times": ["structure search with the learned potential PET-MAD and D3 (192 atoms): 454 s on 16 vCPUs (AMD EPYC).", "r²SCAN+rVV10 potentials and edges of a bulk crystal in our DFT code (6 atoms): 6 s on 16 vCPUs (Intel Xeon).", "HSE06 band edges of a bulk crystal in our DFT code (6 atoms): 5 s on 16 vCPUs (AMD EPYC).", "r²SCAN+rVV10 potentials and edges of a bulk crystal in our DFT code (12 atoms): 18 s on 16 vCPUs (AMD EPYC).", "HSE06 band edges of a bulk crystal in our DFT code (12 atoms): 48 s on 16 vCPUs (AMD EPYC).", "r²SCAN+rVV10 relaxation of a slab in our DFT code, 2 runs (96 to 192 atoms): 257 to 3,839 s each on 16 vCPUs (AMD EPYC).", "r²SCAN+rVV10 single point of a slab in our DFT code, 2 runs (96 to 192 atoms): 119 to 762 s each on 16 vCPUs (AMD EPYC).", "r²SCAN+rVV10 relaxation of a slab in our DFT code (96 atoms): 86 s on 16 vCPUs (AMD EPYC).", "r²SCAN+rVV10 single point of a slab in our DFT code (96 atoms): 37 s on 16 vCPUs (AMD EPYC)."]}